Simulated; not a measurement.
{"reaction": "SiCl4 + BH3 → SiHCl3 + BH2Cl", "what": "Exchange of ligands in the gas: Cl on Si changes places with H on the B of BH3.", "about": "One reaction of two uncharged molecules in the gas. The first is a precursor for atomic layer or chemical vapour deposition, a fragment of one or the product of its earlier exchanges, and the other a co-reactant, etchant, by-product or radical that it may meet. Such reactions run where doses overlap, and are only analogues of those on a surface. The reaction was listed by rule, so the same pair may react faster in another way, and its molecules may never have been made. Each is taken as a monomer, though some, such as BH3 and many of Al's, dimerise. Formulas show which atoms are joined, and no multiple bonds.", "method": {"program": "PySCF 2.15.1, in Gaussian basis sets with density fitting. Elements beyond Kr have scalar-relativistic core potentials, and lighter ones no relativity.", "search": "The learned potential OrbMol-v2 searched each molecule's shapes, conformers and spins. It sought the path from random guesses with the bonds half made, and by drawing the free molecules together, and followed each saddle down on both sides. Isomers of one complex are taken to interconvert freely.", "structures": "The lowest few forms of each molecule and the lowest path's saddles were relaxed in ωB97X-D3(BJ), in def2-TZVP with def2-SVP on C and H. So were that path's intermediates, and the reactants' complex and the deepest one where the potential binds them by over 34 kJ/mol, in one whole spin. That functional also gave the harmonic vibrations (by finite differences), the dipoles, the Mayer bond orders and the Hirshfeld charges, whose free atoms are spherical, spin-restricted Hartree–Fock ones.", "energies": "Single points on those structures in def2-TZVPD, with no counterpoise correction. ωB97M-V is the main method, and each molecule has the spin that is lowest in it. Open shells are unrestricted, and so is a singlet saddle, pair's complex or molecule with a partly filled d shell, where ωB97X-D3(BJ) finds that lower. Those states were tested for stability only in that functional, from which the others start. The d⁰ molecules of Cr, Ru and Os were tested too, unless a doubt says otherwise, but are taken as open shells only where all four functionals prefer that by 8 kJ/mol or more, since exact exchange favours it. Other singlet molecules are restricted and untested. r²SCAN has no exact exchange, and usually puts barriers too low. Spin–orbit coupling is left out, but for the levels of free O, OH and halogen atoms, which are from separate first-order PBE0 runs in our DFT code.", "CCSD(T)": "On restricted Hartree–Fock orbitals with a frozen core, in def2-TZVPP, plus MP2's change on going to def2-QZVPP. It isn't extrapolated to a complete basis. Transition metals' outer s and p shells, and the d shells of Ga to Br and In to I, are correlated in these valence bases with no counterpoise correction, which overbinds their saddles and complexes (by up to 26 kJ/mol, or 39%, in a few tests in MP2).", "thermal_terms": "Ideal gases at 1 bar, of rigid rotors with unscaled harmonic vibrations, each in one conformer. The entropy of modes under about 100 cm⁻¹ is damped by Grimme's formula. All the methods share these terms.", "rates": "Transition-state theory from the free reactants over each saddle, with Eckart's tunnelling. That is in series with their meeting, as hard spheres 5 Å across, and with the products' parting, by detailed balance with such a meeting (or for a single product, with its falling apart at kT/h). They're forward rates, in the limit of high pressure, with any complex in a steady state. An error of 10 kJ/mol changes one eightfold at 300 °C. The shared entropies' error can be tenfold too, and isn't in the spread."}, "known_errors": ["Against measurements on small molecules, ωB97M-V missed three of our five marks. Its reaction enthalpies are off by 7 kJ/mol on average (8%) in 27 cases with no transition metal, which passed, and by 20 (24%) in 14 with one, which missed. Its 16 rates of abstraction are off threefold on average, which passed. Its 12 other rates are off twentyfold, and their changes between like cases by 106%, which missed. The worst are its only two of transition metals: Ti(NMe2)4 with NH3 is ten million times too slow, for no known reason, and Fe(CO)4 with H2, which changes spin, 20,000 times too fast. Its 20 activation energies are off by 7 kJ/mol (42%), which missed. In that order CCSD(T), which lacks that Ti case, is off by 6%, 16%, elevenfold, eightfold and 21%. Four more cases have no calculated rate. Nearly all the rates are of silanes and germanes, and none is of Mo, W, Ru, Rh or Ir, nor of an exchange between centres, a silylation, an addition to an oxo or a transfer of O.", "In 47 random cases with a rate, most of them small, a separate search from other random starts gave one over ten times higher in 1 (2%), by 300,000 times, and over ten times lower in 2.", "DFT refines only the potential's lowest saddle for a stage, unless that fails. "], "molecules": {"SiCl4": {"spin": "singlet", "reacting_bonds": ["Si–Cl 2.02 Å, order 1.25"], "charges_e": ["Si +0.34"], "dipole_D": 0.01, "symmetry_number": 12}, "BH3": {"spin": "singlet", "reacting_bonds": ["B–H 1.20 Å, order 0.98"], "charges_e": ["B +0.18"], "dipole_D": 0.0, "symmetry_number": 6}, "SiHCl3": {"spin": "singlet", "reacting_bonds": ["Si–H 1.47 Å, order 0.94"], "charges_e": ["Si +0.35"], "dipole_D": 0.83, "symmetry_number": 3}, "BH2Cl": {"spin": "singlet", "reacting_bonds": ["B–Cl 1.74 Å, order 1.32"], "charges_e": ["B +0.17"], "dipole_D": 0.64, "symmetry_number": 2}}, "reaction_enthalpy_at_298_K_kJ_mol": {"ωB97M-V": -10.7, "PW6B95-D3(BJ)": -15.3, "PBE0-D3(BJ)": -15.5, "r²SCAN-D4": -14.1, "CCSD(T)": -12.8, "range": "4.8 kJ/mol, 35% of their mean size", "signs": "agree"}, "of_which_zero_point_kJ_mol": 4.9, "reaction_entropy_at_298_K_J_mol_K": 29.0, "ωB97M-V_reaction_free_energy_at_1_bar_kJ_mol": {"100 °C": -21.6, "200 °C": -24.3, "300 °C": -27.0, "400 °C": -29.6}, "paths": [{"whole_spin": "singlet", "tries": 192, "path": "The lowest found. A lower one may exist.", "stages": [{"saddle_between": "the reactants' complex and the products' complex, by descents in DFT", "imaginary_mode_cm-1": "119i", "enthalpy_over_the_free_reactants_at_298_K_kJ_mol": {"ωB97M-V": 58.9, "PW6B95-D3(BJ)": 43.9, "PBE0-D3(BJ)": 36.8, "r²SCAN-D4": 43.3, "CCSD(T)": 66.8, "range": "30.0 kJ/mol, 60% of their mean size", "signs": "agree"}, "of_which_zero_point_kJ_mol": 14.6, "entropy_at_298_K_J_mol_K": -138.8, "parting": ["Si–Cl 2.27 Å, order 0.69", "B–H 1.27 Å, order 0.54"], "forming": ["Si–H 1.71 Å, order 0.42", "B–Cl 1.94 Å, order 0.74"], "other_bonds_between_the_two": ["Si–B 2.32 Å, order 0.24"], "charge_on_the_first_reactants_atoms_e": 0.11, "structure_Å": "Cl 0.00 0.00 0.00; Si -1.27 -1.54 0.30; Cl -0.31 -3.30 -0.14; Cl -0.97 -1.89 2.52; Cl -2.68 -1.58 -1.19; B -2.70 -1.13 2.08; H -3.45 -2.03 1.84; H -2.99 -0.26 2.84; H -2.38 -0.48 1.04"}]}], "rates": {"°C": [100, 200, 300, 400], "log10_rate_constant_cm3_per_molecule_and_s": {"ωB97M-V": [-21.9, -20.0, -18.7, -17.8], "PW6B95-D3(BJ)": [-19.8, -18.3, -17.3, -16.6], "PBE0-D3(BJ)": [-18.8, -17.5, -16.7, -16.1], "r²SCAN-D4": [-19.7, -18.3, -17.3, -16.6], "CCSD(T)": [-23.0, -20.9, -19.4, -18.4], "range": [4.2, 3.4, 2.7, 2.3]}, "ωB97M-V_log10_chance_per_collision": [-12.7, -10.8, -9.6, -8.7], "ωB97M-V_limited_at_300_°C_by": "a saddle", "ωB97M-V_tunnelling_factor_at_the_highest_saddle": [1.0, 1.0, 1.0, 1.0]}, "run_times": ["search over shapes, conformers and spins, with the learned potential OrbMol-v2, 4 runs (4 to 5 atoms): 10 to 15 s each on 4 vCPUs (AMD EPYC, Intel Xeon).", "ωB97X-D3(BJ) relaxations and vibrations, and single points in four functionals, in PySCF, 2 runs (5 atoms): 83 to 105 s each on 8 vCPUs (AMD EPYC, Intel Xeon).", "ωB97X-D3(BJ) relaxations and vibrations, and single points in four functionals, in PySCF, 2 runs (4 atoms): 14 to 18 s each on 4 vCPUs (AMD EPYC).", "search for a reaction's path, with the learned potential OrbMol-v2, 2 runs (9 atoms): 207 to 266 s each on 16 vCPUs (AMD EPYC).", "ωB97X-D3(BJ) saddle search and vibrations, and single points in four functionals, in PySCF (9 atoms): 1,004 s on 8 vCPUs (AMD EPYC).", "CCSD(T) in a triple-zeta basis, and MP2 in that and a quadruple-zeta one, in PySCF, 2 runs (5 to 9 atoms): 164 to 747 s each on 8 vCPUs (AMD EPYC).", "CCSD(T) in a triple-zeta basis, and MP2 in that and a quadruple-zeta one, in PySCF, 3 runs (4 to 5 atoms): 5 to 143 s each on 4 vCPUs (AMD EPYC)."]}